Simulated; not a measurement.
{"what": "One Cl atom of 25 eV hits fluorinated monoclinic HfO₂(-111), with 18.3 F per nm², along the normal, as an ion from a plasma would", "aimed_at": "a point 0.1 Å from the highest Hf atom", "series": "Other records change one of the energy, the projectile, the angle, the aim and the surface.", "method": "Born–Oppenheimer dynamics on r²SCAN forces from plane-wave PAW DFT in VASP, at a cutoff of 400 eV, with the PAW files F_GW_new, Hf_sv_GW, O_GW_new and Cl_h, the Γ point, Gaussian smearing of 0.08 eV and no dipole correction. Our script moved the atoms by velocity Verlet, with a varying time step. The slab was relaxed in r²SCAN, to forces of 0.04 eV/Å, and starts at rest, with no thermal or zero-point motion. The Cl arrives as a neutral atom with 25 eV far from the surface, and stands for an ion that has been neutralised on its way in. It starts spin-polarised, and the total spin is free to change. The atoms at the slab's back are on weak springs, with friction and a mass of at least 16 daltons, so that they take up the shock as a deep solid would. Atoms over 4.6 Å to the side of the first contact have a weaker friction, which takes up what would have spread sideways, unless the projectile has touched them or they're off their sites. Spin-polarised states are tried as atoms come loose. They're also tried every 70 steps while a bond is broken. If a trial's state is lower, and the atom or group that gains the moment is loose, that gets the difference back as motion, having been pulled back by too high a state. Otherwise the difference is lost. Whatever comes clear of the slab is taken out of the cell, and its energy is corrected for the rest of its way by calculating it and the slab apart. The run ends 60 fs after the last atom had 1 eV or was on its way out, or at a limit of time or steps. It goes on for up to 510 fs after the hardest collision while a halogen, or a projectile heavier than He, is driven in and most of the energy is potential, since it may then rebound. If a bond has changed, an atom other than H is over 2 Å from its place, or the slab has gained or lost an atom, it's then relaxed with its back held, which is a sudden quench.", "surface": "The slab was cut from the bulk crystal, with 3 trilayers, of which the lowest is held. Some of the top layer's O were each exchanged for two F, at places that were sought with the learned potential PET-MAD and ranked in r²SCAN+rVV10. That layer is an oxyfluoride, with about a quarter of the F below the surface. Its back has the same ending, which is held too. The cell is Hf₃₆O₄₈F₄₈, over 131 Å², and 10.8 Å thick. Here only 45 atoms count as its back, and the rest are free.", "known_errors": "This is one trajectory, and no yield or mean. The first collision changes smoothly with the aim and the energy, but what leaves and what damage stays can change wholly with a shift of a few tenths of an Å, as a real surface's vibrations would bring. The surface is undamaged, where one under a plasma is soon disordered. The electrons stay in their ground state, so an ion's neutralisation energy and any heating of the electrons are left out. Along the part of its path that lies no more than 1 Å outside the slab, Lindhard and Scharff's formula puts the projectile's loss to them at 1.4 eV (6% of its energy), which is only a rough guide for so slow an atom, and ignores the slab's gap, which should lessen it. The usual cells' sizes and frictions were tested with the learned potential NEP89 and a ZBL repulsion, on 780 impacts of Ar at 25 to 75 eV on 13 surfaces, against cells of about 800 to 1,500 atoms, which for the amorphous ones were wider but no deeper. The projectile's fate was the same in 97%, and the energy that it kept differed by a mean 0.4% of the impact's. Where either cell lost an atom off its top, both lost as many in about 70%. The counts of broken bonds differed by 28% of their mean. This sort of impact hasn't been checked against measurements.", "depths": "Depths count down from the host's top, which is the highest atom of its own elements in the slab at rest, outside any loose molecule, and are negative above that. Bonds are judged by distance.", "first_atoms_near_the_line_of_flight_in_r²SCAN": [{"atom": "F", "depth_Å": -1.78, "off_the_line_by_Å": 0.54, "bonded_to": "1 Hf", "its_shortest_bond_Å": 1.88, "Bader_charge_e": -0.63}, {"atom": "Hf", "depth_Å": 0.0, "off_the_line_by_Å": 0.1, "bonded_to": "3 O and 5 F", "its_shortest_bond_Å": 1.88, "Bader_charge_e": 2.75}, {"atom": "F", "depth_Å": 0.72, "off_the_line_by_Å": 1.97, "bonded_to": "3 Hf", "its_shortest_bond_Å": 2.18, "Bader_charge_e": -0.79}, {"atom": "O", "depth_Å": 1.71, "off_the_line_by_Å": 1.31, "bonded_to": "3 Hf", "its_shortest_bond_Å": 2.05, "Bader_charge_e": -1.29}], "outcome_in_r²SCAN": "The Cl stays, and once relaxed lies 2.0 Å above the host's top, bonded to 1 Hf (2.37 Å). Knocked off the top: F. Once relaxed, atoms of the slab that have moved by over 1 Å: 1 F (it began 1.8 Å above the host's top), of which 1 took a like atom's place. The furthest move is 3.15 Å. Bonds between its remaining atoms that are broken: 2 Hf–F. New ones: 2 Hf–F (1.90 to 2.29 Å).", "the_trajectory_in_r²SCAN": {"fs": 233, "steps": 153, "the_projectile's_greatest_depth_Å": -1.68, "its_closest_approaches_Å": {"F": 1.32, "Hf": 2.03, "O": 2.23}, "what_came_clear": [{"what": "F", "through": "the top", "clear_after_fs": 111, "from_depths_Å": [-1.0], "kinetic_energy_far_away_eV": 5.41, "degrees_from_the_normal": 34, "cost_of_the_rest_of_its_way_when_taken_out_eV": 0.03}], "greatest_kinetic_energy_of_one_of_the_slab's_atoms_eV": {"O": {"in_the_trajectory": 1.52, "from_a_head-on_collision_of_two_free_atoms": 21.43}, "Hf": {"in_the_trajectory": 1.28, "from_a_head-on_collision_of_two_free_atoms": 13.82}, "F": {"in_the_trajectory": 14.11, "from_a_head-on_collision_of_two_free_atoms": 22.72}}, "where_the_energy_is_at_the_end_eV": {"the_motion_of_all_that_left": 5.41, "the_motion_of_all_that_stayed": 5.74, "potential_energy": 10.75, "taken_up_by_friction": 3.38, "lost_by_the_total's_error": -0.27}, "some_steps": {"columns": ["fs", "the projectile's depth, Å", "its kinetic energy, eV", "its nearest atom, Å", "the slab's kinetic energy, eV", "the potential energy, eV"], "rows": [[0.8, -4.94, 25.05, "F 3.21", 0.0, -0.05], [6.2, -4.31, 25.09, "F 2.59", 0.0, -0.07], [11.6, -3.68, 24.41, "F 1.97", 0.01, 0.62], [17.3, -3.06, 18.62, "F 1.45", 0.64, 5.81], [21.1, -2.71, 12.21, "F 1.32", 3.49, 9.4], [25.4, -2.41, 8.41, "F 1.51", 10.65, 6.01], [35.0, -1.95, 6.05, "Hf 2.09", 11.24, 7.82], [48.3, -1.68, 3.41, "Hf 2.15", 14.74, 6.9], [79.5, -1.95, 2.08, "F 2.59", 11.43, 11.26], [123.1, -1.89, 1.28, "Hf 2.33", 6.11, 11.54], [149.0, -1.98, 1.11, "Hf 2.34", 5.61, 11.68], [221.0, -2.07, 0.17, "Hf 2.34", 6.12, 10.44]]}}, "the_hardest_collision": {"about": "The step with the greatest force on the projectile, before anything had left. Its potential energy counts from the slab at rest and the projectile far away, and is a single point in each method on r²SCAN's structures.", "fs": 21.1, "depth_Å": -2.71, "nearest_atom": "F", "distance_Å": 1.32, "r²SCAN_force_eV_per_Å": 26.3, "the_projectile's_kinetic_energy_eV": 12.21, "potential_energy_eV": {"r²SCAN": 9.4, "r²SCAN+rVV10": 9.24, "PBEsol": 8.68, "RPBE": 9.83}, "the_methods'_spread": "1.15 eV, which is 5% of the impact's energy"}, "afterwards": {"about": "The slab was relaxed in r²SCAN to forces of 0.06 eV/Å, which can leave a few tenths of an eV of strain. The lasting energy is that of this slab, and of each atom or group that was taken out, relaxed and at rest, over the untouched slab's and the free projectile's. The other methods' are single points on r²SCAN's structures.", "lasting_energy_eV (negative is downhill)": {"r²SCAN": 2.78, "r²SCAN+rVV10": 2.71, "PBEsol": 2.83, "RPBE": 2.92}, "methods_on_its_sign": "they agree", "starting_places_with_no_like_atom_within_1_Å": "1 F", "the_projectile's_place": "-1.01 -3.23 2.03", "the_furthest_moves_of_over_1_Å": ["F from 0.24 0.48 1.78 to 0.95 3.52 1.34"]}, "starting_structure": {"about": "36 atoms at and beneath the first contact, relaxed in r²SCAN. All places are in Cartesian Å, with x and y from the aim, and z from the host's top. The line of flight crosses x = y = 0 at z = 0.00.", "cell": [[11.87, 0.0, 0.0], [-4.945, 11.033, 0.0], [0.0, 0.0, 24.8]], "r²SCAN_gap_on_these_k-points_eV": 5.22, "atoms": ["F 0.24 0.48 1.78", "F 3.10 1.10 1.19", "F -3.17 -2.58 1.19", "F 1.48 3.19 0.96", "F 0.81 -4.17 0.96", "F -2.21 0.02 0.89", "F 1.67 -1.21 0.64", "F -3.94 2.47 0.64", "F -1.04 2.16 0.33", "Hf -0.09 -0.03 0.00", "O -0.93 -1.87 -0.09", "Hf -3.02 -1.43 -0.29", "Hf 3.25 2.25 -0.29", "Hf 0.15 3.62 -0.48", "Hf -0.51 -3.74 -0.48", "F 1.21 1.55 -0.72", "Hf 2.80 -1.57 -0.98", "Hf -2.80 2.10 -0.98", "F 1.49 -3.29 -1.08", "F -4.12 0.39 -1.08", "F 2.15 4.07 -1.09", "O 3.69 0.29 -1.21", "O -2.58 -3.39 -1.21", "O -1.92 3.96 -1.21", "O -1.66 0.37 -1.43", "O 1.05 -0.79 -1.71", "O 0.15 3.21 -2.42", "O -3.30 -1.43 -2.73", "O 2.96 2.24 -2.73", "O -2.52 2.19 -3.08", "O 3.09 -1.49 -3.08", "O -0.92 -1.66 -3.54", "Hf -2.02 0.13 -3.55", "Hf 1.03 -1.03 -3.77", "O -0.07 0.76 -3.78", "Hf 1.22 2.31 -3.97"]}, "run_times": ["r²SCAN relaxation in VASP (132 atoms): 1,731 s on 32 vCPUs (AMD EPYC).", "single points of a free atom or molecule in VASP, in several spin states (r²SCAN), 2 runs (1 atoms): 28 to 80 s each on 16 vCPUs (AMD EPYC).", "a leg of a r²SCAN trajectory in VASP, 7 runs (133 atoms): 4,892 to 8,768 s each on 32 vCPUs (AMD EPYC, Intel Xeon).", "r²SCAN relaxation in VASP, after an impact (132 atoms): 7,869 s on 32 vCPUs (AMD EPYC).", "single points in VASP (r²SCAN, r²SCAN+rVV10, PBEsol, RPBE), 3 runs (132 to 133 atoms): 383 to 1,488 s each on 32 vCPUs (AMD EPYC).", "single points of a free atom or molecule in VASP, in several spin states (r²SCAN, r²SCAN+rVV10, PBEsol, RPBE), 2 runs (1 atoms): 68 to 267 s each on 16 vCPUs (AMD EPYC).", "r²SCAN single point in VASP, with Bader's charges by critic2 (132 atoms): 262 s on 32 vCPUs (AMD EPYC)."]}